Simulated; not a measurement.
{"material": "Pnma BaBr₂(100) on P6₃/mmc InSe(0001)", "family": "junctions of semiconductors and insulators", "design": {"substrate": "InSe", "film": "BaBr2", "fit": 1}, "method": "One abrupt interface between two stoichiometric slabs in vacuum, at 0 K, with the film strained to the substrate. Indices are on the axes of each space group's standard setting. Each crystal was relaxed beforehand in r²SCAN+rVV10 in VASP. The learned potential PET-MAD ranked its faces and endings, and with D3 chose the arrangement, and but for magnetic metals and some other magnets set the film's thinning and inner displacements and each slab's far face, which DFT holds as they are. r²SCAN+rVV10 in our DFT code (PAW, 480 eV, dipole correction) relaxed up to 6 Å on each side of the interface, and the same atoms of each slab alone, for up to three pairs of endings. The values are those of the pair with the highest work of separation less the cost of its two cuts, which is the potential's less what the bare slabs gain in DFT. Band edges are those of the unstrained bulk crystals in HSE06, plus any spin–orbit shift from r²SCAN in VASP, lined up by the atoms' potentials in each slab's middle, and followed to the interface along any field there.", "check_against_measurements": {"summary": "The valence offsets were compared with published measurements on 103 pairs, whatever face was measured, and the conduction offsets on 40, many of them derived from measured gaps. They were 0.91 and 0.93 eV off (root mean square). Half of the valence offsets were within 0.38 eV, but 19 missed by over 1 eV, and the worst by 3.9 eV. Sorted afterwards, those with a face that is said to be made neutral by a partly filled plane, or with a warning of a field, did no better than predicting no change, and those with a gap of over 6 eV were about 1.2 eV off. The work and the dipole are unchecked. About a fifth of the library was added after this comparison: most of its magnets, ordered alloys and semimetals, every crystal of over 24 atoms, and those with Pr, Nd or a noble gas.", "properties": {"valence offset": {"bar": "missed, with a mean error in a change of 0.92 eV, against a bar of 0.35 and 1.76 for predicting no change", "least_change_taken_as_resolved": "0.95 eV"}, "conduction offset": {"bar": "missed, with a mean error in a change of 0.70 eV, against a bar of 0.35 and 1.42 for predicting no change", "least_change_taken_as_resolved": "0.95 eV"}}}, "warnings": ["Nothing tests how far the two crystals would react in time, or whether this interface could be grown. Other faces, endings or oxygen contents can give very different values."], "substrate": {"formula": "InSe", "space_group": "P6_3/mmc", "lattice_lengths_A": [4.026, 4.026, 16.911], "face": "(0001)", "cells_in_the_ending": 1, "outer_planes_before_relaxing": "Se, In at 1.3 Å", "on_the_relaxed_bare_face": "each element's outermost atom lies at a depth of 0.0 Å for Se and 1.3 Å for In", "hse06_gap_eV": 1.12, "r2scan_rvv10_gap_without_spin_orbit_coupling_eV": 0.81, "spin_orbit_coupling_included": true, "bare_ionisation_energy_eV": 5.69, "bare_electron_affinity_eV": 4.57}, "film": {"formula": "BaBr2", "space_group": "Pnma", "lattice_lengths_A": [8.241, 4.939, 9.924], "face": "(100)", "cells_in_the_ending": 1, "outer_planes_before_relaxing": "Br, Br at 1.0 Å, Ba₂ at 1.8 Å, Br at 2.7 Å", "on_the_relaxed_bare_face": "each element's outermost atom lies at a depth of 0.0 Å for Br and 1.4 Å for Ba", "note": "The lattice lengths are the unstrained crystal's, and the bare levels the strained film's.", "hse06_gap_eV": 5.19, "r2scan_rvv10_gap_without_spin_orbit_coupling_eV": 4.68, "spin_orbit_coupling_included": true, "bare_ionisation_energy_eV": 7.71, "bare_electron_affinity_eV": 2.51}, "fit": "3 cells of BaBr₂(100) on 10 of InSe(0001), with [011] along [5-4-10], in 140.3 Å² and 210 atoms; the film is strained by −0.4% and −4.2% in the plane and +2.5% along its normal", "values": {"valence_offset_eV": -2.0, "conduction_offset_eV": 2.07, "work_of_separation_J_per_m2": 0.17, "shortest_distance_across_A": 3.47, "interface_dipole_eV": 0.02, "alignment": "straddling (type I), with the lower conduction edge in InSe and the higher valence edge in InSe"}, "standard_errors": {}, "definitions": {"valence_offset_eV": "The film's valence edge less the substrate's.", "conduction_offset_eV": "The film's conduction edge less the substrate's.", "work_of_separation_J_per_m2": "The energy to part the interface into two relaxed slabs, with the film still strained.", "shortest_distance_across_A": "The shortest distance between an atom of the substrate and one of the film.", "interface_dipole_eV": "How far joining raises the film's levels against the substrate's, from where a common vacuum level puts them."}, "search": ["the learned potential PET-MAD, with D3's dispersion, relaxed 32 placings of 2 pairs of endings, and has a work of separation of 0.17 J/m² for this one", "InSe ends, before relaxing and in one cell of its face, in Se, In at 1.3 Å", "BaBr₂ ends, before relaxing and in one cell of its face, in Br, Br at 1.0 Å, Ba₂ at 1.8 Å, Br at 2.7 Å"], "other_endings": ["in the same DFT with BaBr₂ ending in Br, Br at 1.4 Å, Ba₂ at 2.3 Å, which ranks 0.08 J/m² behind: valence offset −2.62 eV, conduction offset +1.45 eV, dipole +0.05 eV and work of separation 0.15 J/m², with a bare ionisation energy of 8.36 eV for BaBr₂ and Br–Se nearest across (its joined cell's furthest atom, of Br, moved 0.80 Å)"], "bonding": "shortest distance across 3.47 Å (Br–Se, the film's atom first); contacts within 1.17 times their covalent radii and 0.7 Å of both atoms' shortest: none", "structure": {"cell_A": [[-2.013, 10.459, 0.0], [-12.077, -6.973, 0.0], [0.0, 0.0, 60.48]], "symbols": "Se In In Se Se In In Se Se In In Se Se In In Se Se In In Se Se In In Se Se In In Se Se In In Se Se In In Se Se In In Se Se In In Se Se In In Se Se In In Se Se In In Se Se In In Se Se In In Se Se In In Se Se In In Se Se In In Se Se In In Se Se In In Se Se In In Se Se In In Se Se In In Se Se In In Se Se In In Se Se In In Se Se In In Se Se In In Se Se In In Se Br Br Ba Ba Br Br Br Br Ba Ba Br Br Br Br Ba Ba Br Br Br Br Ba Ba Br Br Br Br Ba Ba Br Br Br Br Ba Ba Br Br Br Br Ba Ba Br Br Br Br Ba Ba Br Br Br Br Ba Ba Br Br Br Br Ba Ba Br Br Br Br Ba Ba Br Br Br Br Ba Ba Br Br Br Br Ba Ba Br Br Br Br Ba Ba Br Br Br Br Ba Ba Br Br", "substrate_atoms": 120, "positions_from_the_learned_potential_A": [[-10.06, -1.16, 7.64], [-8.05, -2.32, 8.91], [-8.05, -2.32, 11.71], [-10.06, -1.16, 12.98], [-8.05, -2.32, 16.11], [-10.06, -1.16, 17.37], [-10.06, -1.16, 20.17], [-8.05, -2.32, 21.43], [-10.06, -1.16, 24.56], [-8.05, -2.33, 25.84], [-8.03, -2.33, 28.64], [-10.04, -1.16, 29.89], [-12.07, 2.33, 7.64], [-10.06, 1.17, 8.91], [-10.06, 1.16, 11.71], [-12.08, 2.32, 12.98], [-10.06, 1.16, 16.11], [-12.08, 2.32, 17.37], [-12.08, 2.32, 20.17], [-10.06, 1.16, 21.43], [-12.08, 2.32, 24.56], [-10.07, 1.16, 25.82], [-10.07, 1.15, 28.61], [-12.11, 2.29, 29.86], [-6.03, -1.16, 7.64], [-4.02, -2.32, 8.91], [-4.03, -2.32, 11.71], [-6.04, -1.16, 12.98], [-4.03, -2.32, 16.11], [-6.04, -1.16, 17.37], [-6.04, -1.16, 20.17], [-4.03, -2.32, 21.43], [-6.04, -1.16, 24.56], [-6.04, 8.13, 25.82], [-6.01, 8.12, 28.61], [-5.98, -1.15, 29.86], [-8.04, 2.33, 7.64], [-6.03, 1.17, 8.91], [-6.04, 1.16, 11.71], [-8.05, 2.32, 12.98], [-6.04, 1.16, 16.11], [-8.05, 2.32, 17.37], [-8.05, 2.32, 20.17], [-6.04, 1.16, 21.43], [-8.05, 2.32, 24.56], [-6.04, 1.17, 25.83], [-6.03, 1.18, 28.62], [-8.07, 2.31, 29.89], [-8.04, -4.64, 7.64], [-8.05, 4.66, 8.91], [-8.05, 4.65, 11.71], [-10.06, 5.81, 12.98], [-8.05, 4.65, 16.11], [-10.06, 5.81, 17.37], [-10.06, 5.81, 20.17], [-8.05, 4.65, 21.43], [-10.06, 5.81, 24.56], [-8.06, 4.65, 25.83], [-8.07, 4.63, 28.62], [-10.06, 5.8, 29.93], [-4.02, 2.33, 7.64], [-2.01, 1.17, 8.91], [-2.01, 1.16, 11.71], [-4.03, 2.32, 12.98], [-2.01, 1.16, 16.11], [-4.03, 2.32, 17.37], [-4.03, 2.32, 20.17], [-2.01, 1.16, 21.43], [-4.03, 2.32, 24.56], [-2.01, 1.17, 25.84], [-2.01, 1.17, 28.64], [-4.02, 2.33, 29.92], [-6.03, 5.82, 7.64], [-4.02, 4.66, 8.91], [-4.03, 4.65, 11.71], [-6.04, 5.81, 12.98], [-4.03, 4.65, 16.11], [-6.04, 5.81, 17.37], [-6.04, 5.81, 20.17], [-4.03, 4.65, 21.43], [-6.04, 5.81, 24.56], [-4.03, 4.65, 25.83], [-4.03, 4.64, 28.62], [-6.06, 5.79, 29.89], [-12.07, -4.64, 7.64], [-10.06, -5.8, 8.91], [-10.06, -5.81, 11.71], [-12.08, -4.65, 12.98], [-10.06, -5.81, 16.11], [-12.08, -4.65, 17.37], [-12.08, -4.65, 20.17], [-10.06, -5.81, 21.43], [-12.08, -4.65, 24.56], [-10.06, -5.81, 25.84], [-12.08, 4.65, 28.64], [-12.07, -4.63, 29.92], [-2.01, 5.82, 7.64], [-12.07, -2.32, 8.91], [-12.08, -2.32, 11.71], [-2.01, 5.81, 12.98], [-12.08, -2.32, 16.11], [-2.01, 5.81, 17.37], [-2.01, 5.81, 20.17], [-12.08, -2.32, 21.43], [-2.01, 5.81, 24.56], [-12.08, -2.32, 25.84], [-12.07, -2.31, 28.64], [-2.03, 5.8, 29.9], [-2.01, -1.16, 7.64], [-2.01, 8.14, 8.91], [-2.01, 8.13, 11.71], [-4.03, 9.3, 12.98], [-2.01, 8.13, 16.11], [-4.03, 9.3, 17.37], [-4.03, 9.3, 20.17], [-2.01, 8.13, 21.43], [-4.03, 9.3, 24.56], [-2.02, 8.13, 25.82], [-2.03, 8.11, 28.59], [-4.01, 9.3, 29.87], [-11.0, -5.97, 52.84], [-2.61, 5.93, 52.62], [-1.7, 8.65, 51.17], [-10.16, 5.72, 51.48], [-10.98, 2.83, 50.29], [-12.07, -0.84, 49.56], [-10.58, -4.49, 48.94], [-13.68, 2.19, 47.96], [-2.5, 6.3, 47.06], [-10.88, 3.4, 47.05], [-7.99, -4.18, 46.12], [-11.6, 0.7, 45.2], [-11.07, -6.04, 44.69], [-2.6, 5.81, 43.77], [-1.72, 8.69, 42.83], [-8.1, -4.67, 42.83], [-10.99, 2.91, 41.9], [-12.08, -0.81, 40.97], [-10.59, -4.54, 40.47], [-13.69, 2.21, 39.54], [-2.5, 6.3, 38.61], [-10.88, 3.4, 38.61], [-7.98, -4.21, 37.7], [-11.59, 0.74, 36.73], [-11.06, -6.06, 36.1], [-2.6, 5.73, 35.36], [-1.77, 8.65, 34.21], [-10.1, 5.74, 34.49], [-10.94, 3.01, 33.13], [-12.01, -0.69, 32.9], [-8.31, 3.33, 52.84], [-9.99, -2.21, 52.62], [-9.08, 0.51, 51.17], [-5.47, 4.56, 51.48], [-6.29, 1.67, 50.29], [-7.37, -2.0, 49.56], [-7.9, 4.8, 48.94], [-8.98, 1.02, 47.96], [-9.88, -1.83, 47.06], [-6.19, 2.24, 47.05], [-5.3, 5.12, 46.12], [-6.9, -0.47, 45.2], [-8.39, 3.26, 44.69], [-9.98, -2.32, 43.77], [-9.1, 0.55, 42.83], [-5.41, 4.62, 42.83], [-6.29, 1.74, 41.9], [-7.38, -1.97, 40.97], [-7.91, 4.76, 40.47], [-8.99, 1.05, 39.54], [-9.88, -1.83, 38.61], [-6.19, 2.24, 38.61], [-5.29, 5.09, 37.68], [-6.88, -0.45, 36.73], [-8.34, 3.23, 36.12], [-10.01, -2.4, 35.39], [-9.15, 0.5, 34.23], [-5.4, 4.55, 34.46], [-6.27, 1.8, 33.08], [-7.39, -1.93, 32.93], [-3.62, 2.17, 52.84], [-7.3, 7.09, 52.62], [-4.38, -0.65, 51.17], [-0.77, 3.4, 51.48], [-1.59, 0.51, 50.29], [-4.69, 7.29, 49.56], [-3.2, 3.64, 48.94], [-4.29, -0.14, 47.96], [-7.19, 7.47, 47.06], [-1.49, 1.08, 47.05], [-12.68, -3.02, 46.12], [-4.22, 8.83, 45.2], [-3.69, 2.1, 44.69], [-7.3, 6.97, 43.77], [-4.4, -0.61, 42.83], [-0.72, 3.46, 42.83], [-1.6, 0.58, 41.9], [-4.7, 7.33, 40.97], [-3.21, 3.6, 40.47], [-4.3, -0.11, 39.54], [-7.19, 7.47, 38.61], [-1.49, 1.08, 38.61], [-12.68, -3.05, 37.69], [-4.2, 8.87, 36.71], [-3.67, 2.06, 36.1], [-7.29, 6.88, 35.36], [-4.45, -0.68, 34.2], [-0.71, 3.42, 34.45], [-1.61, 0.68, 33.07], [-4.6, 7.39, 32.88]], "relaxed_positions_A": [[-10.06, -1.16, 7.64], [-8.05, -2.32, 8.91], [-8.05, -2.32, 11.71], [-10.06, -1.16, 12.98], [-8.05, -2.32, 16.11], [-10.06, -1.16, 17.37], [-10.06, -1.16, 20.17], [-8.05, -2.32, 21.43], [-10.06, -1.16, 24.56], [-8.05, -2.33, 25.84], [-8.03, -2.33, 28.64], [-10.04, -1.16, 29.89], [-12.07, 2.33, 7.64], [-10.06, 1.17, 8.91], [-10.06, 1.16, 11.71], [-12.08, 2.32, 12.98], [-10.06, 1.16, 16.11], [-12.08, 2.32, 17.37], [-12.08, 2.32, 20.17], [-10.06, 1.16, 21.43], [-12.08, 2.32, 24.56], [-10.07, 1.16, 25.82], [-10.07, 1.15, 28.61], [-12.11, 2.29, 29.86], [-6.03, -1.16, 7.64], [-4.02, -2.32, 8.91], [-4.03, -2.32, 11.71], [-6.04, -1.16, 12.98], [-4.03, -2.32, 16.11], [-6.04, -1.16, 17.37], [-6.04, -1.16, 20.17], [-4.03, -2.32, 21.43], [-6.04, -1.16, 24.56], [-6.04, 8.13, 25.82], [-6.01, 8.12, 28.61], [-5.98, -1.15, 29.86], [-8.04, 2.33, 7.64], [-6.03, 1.17, 8.91], [-6.04, 1.16, 11.71], [-8.05, 2.32, 12.98], [-6.04, 1.16, 16.11], [-8.05, 2.32, 17.37], [-8.05, 2.32, 20.17], [-6.04, 1.16, 21.43], [-8.05, 2.32, 24.56], [-6.04, 1.17, 25.83], [-6.03, 1.18, 28.62], [-8.07, 2.31, 29.89], [-8.04, -4.64, 7.64], [-8.05, 4.66, 8.91], [-8.05, 4.65, 11.71], [-10.06, 5.81, 12.98], [-8.05, 4.65, 16.11], [-10.06, 5.81, 17.37], [-10.06, 5.81, 20.17], [-8.05, 4.65, 21.43], [-10.06, 5.81, 24.56], [-8.06, 4.65, 25.83], [-8.07, 4.63, 28.62], [-10.06, 5.8, 29.93], [-4.02, 2.33, 7.64], [-2.01, 1.17, 8.91], [-2.01, 1.16, 11.71], [-4.03, 2.32, 12.98], [-2.01, 1.16, 16.11], [-4.03, 2.32, 17.37], [-4.03, 2.32, 20.17], [-2.01, 1.16, 21.43], [-4.03, 2.32, 24.56], [-2.01, 1.17, 25.84], [-2.01, 1.17, 28.64], [-4.02, 2.33, 29.92], [-6.03, 5.82, 7.64], [-4.02, 4.66, 8.91], [-4.03, 4.65, 11.71], [-6.04, 5.81, 12.98], [-4.03, 4.65, 16.11], [-6.04, 5.81, 17.37], [-6.04, 5.81, 20.17], [-4.03, 4.65, 21.43], [-6.04, 5.81, 24.56], [-4.03, 4.65, 25.83], [-4.03, 4.64, 28.62], [-6.06, 5.79, 29.89], [-12.07, -4.64, 7.64], [-10.06, -5.8, 8.91], [-10.06, -5.81, 11.71], [-12.08, -4.65, 12.98], [-10.06, -5.81, 16.11], [-12.08, -4.65, 17.37], [-12.08, -4.65, 20.17], [-10.06, -5.81, 21.43], [-12.08, -4.65, 24.56], [-10.06, -5.81, 25.84], [-12.08, 4.65, 28.64], [-12.07, -4.63, 29.92], [-2.01, 5.82, 7.64], [-12.07, -2.32, 8.91], [-12.08, -2.32, 11.71], [-2.01, 5.81, 12.98], [-12.08, -2.32, 16.11], [-2.01, 5.81, 17.37], [-2.01, 5.81, 20.17], [-12.08, -2.32, 21.43], [-2.01, 5.81, 24.56], [-12.08, -2.32, 25.84], [-12.07, -2.31, 28.64], [-2.03, 5.8, 29.9], [-2.01, -1.16, 7.64], [-2.01, 8.14, 8.91], [-2.01, 8.13, 11.71], [-4.03, 9.3, 12.98], [-2.01, 8.13, 16.11], [-4.03, 9.3, 17.37], [-4.03, 9.3, 20.17], [-2.01, 8.13, 21.43], [-4.03, 9.3, 24.56], [-2.02, 8.13, 25.82], [-2.03, 8.11, 28.59], [-4.01, 9.3, 29.87], [-11.0, -5.97, 52.84], [-2.61, 5.93, 52.62], [-1.7, 8.65, 51.17], [-10.16, 5.72, 51.48], [-10.98, 2.83, 50.29], [-12.07, -0.84, 49.56], [-10.58, -4.49, 48.94], [-13.68, 2.19, 47.96], [-2.5, 6.3, 47.06], [-10.88, 3.4, 47.05], [-7.99, -4.18, 46.12], [-11.6, 0.7, 45.2], [-11.07, -6.04, 44.69], [-2.6, 5.81, 43.77], [-1.72, 8.69, 42.83], [-8.1, -4.67, 42.83], [-10.99, 2.91, 41.9], [-12.08, -0.81, 40.97], [-10.59, -4.54, 40.47], [-13.69, 2.21, 39.54], [-2.5, 6.3, 38.61], [-10.88, 3.4, 38.61], [-7.98, -4.21, 37.7], [-11.59, 0.74, 36.73], [-11.06, -6.06, 36.1], [-2.6, 5.73, 35.36], [-1.77, 8.65, 34.21], [-10.1, 5.74, 34.49], [-10.94, 3.01, 33.13], [-12.01, -0.69, 32.9], [-8.31, 3.33, 52.84], [-9.99, -2.21, 52.62], [-9.08, 0.51, 51.17], [-5.47, 4.56, 51.48], [-6.29, 1.67, 50.29], [-7.37, -2.0, 49.56], [-7.9, 4.8, 48.94], [-8.98, 1.02, 47.96], [-9.88, -1.83, 47.06], [-6.19, 2.24, 47.05], [-5.3, 5.12, 46.12], [-6.9, -0.47, 45.2], [-8.39, 3.26, 44.69], [-9.98, -2.32, 43.77], [-9.1, 0.55, 42.83], [-5.41, 4.62, 42.83], [-6.29, 1.74, 41.9], [-7.38, -1.97, 40.97], [-7.91, 4.76, 40.47], [-8.99, 1.05, 39.54], [-9.88, -1.83, 38.61], [-6.19, 2.24, 38.61], [-5.29, 5.09, 37.68], [-6.88, -0.45, 36.73], [-8.34, 3.23, 36.12], [-10.01, -2.4, 35.39], [-9.15, 0.5, 34.23], [-5.4, 4.55, 34.46], [-6.27, 1.8, 33.08], [-7.39, -1.93, 32.93], [-3.62, 2.17, 52.84], [-7.3, 7.09, 52.62], [-4.38, -0.65, 51.17], [-0.77, 3.4, 51.48], [-1.59, 0.51, 50.29], [-4.69, 7.29, 49.56], [-3.2, 3.64, 48.94], [-4.29, -0.14, 47.96], [-7.19, 7.47, 47.06], [-1.49, 1.08, 47.05], [-12.68, -3.02, 46.12], [-4.22, 8.83, 45.2], [-3.69, 2.1, 44.69], [-7.3, 6.97, 43.77], [-4.4, -0.61, 42.83], [-0.72, 3.46, 42.83], [-1.6, 0.58, 41.9], [-4.7, 7.33, 40.97], [-3.21, 3.6, 40.47], [-4.3, -0.11, 39.54], [-7.19, 7.47, 38.61], [-1.49, 1.08, 38.61], [-12.68, -3.05, 37.69], [-4.2, 8.87, 36.71], [-3.67, 2.06, 36.1], [-7.29, 6.88, 35.36], [-4.45, -0.68, 34.2], [-0.71, 3.42, 34.45], [-1.61, 0.68, 33.07], [-4.6, 7.39, 32.88]], "largest_force_eV_per_A": 0.072}, "run_times": ["structure search with the learned potential PET-MAD and D3 (210 atoms): 292 s on 16 vCPUs (AMD EPYC).", "r²SCAN+rVV10 potentials and edges of a bulk crystal in our DFT code, 2 runs (8 to 12 atoms): 6 to 8 s each on 16 vCPUs (AMD EPYC, Intel Xeon).", "HSE06 band edges of a bulk crystal in our DFT code, 2 runs (8 to 12 atoms): 11 to 14 s each on 16 vCPUs (Intel Xeon).", "r²SCAN+rVV10 relaxation of a slab in our DFT code, 5 runs (90 to 210 atoms): 48 to 718 s each on 16 vCPUs (AMD EPYC, Intel Xeon).", "r²SCAN+rVV10 single point of a slab in our DFT code, 5 runs (90 to 210 atoms): 33 to 768 s each on 16 vCPUs (AMD EPYC, Intel Xeon)."]}